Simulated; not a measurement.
{"formula": "FrAcPo2", "space_group": "R-3m", "property": "band gap", "method": {"name": "HSE06, without phonons or spin–orbit coupling, but for the values that name the coupling", "program": "dft", "known_error": "We have no test against measurement on compounds of Po or At, and in our tests on 56 of Tl, Pb or Bi, HSE06 without spin–orbit coupling missed the measured gap by 0.5 eV on average, and was usually too wide."}, "notes": ["The change that spin–orbit coupling makes to the gap is from HSE06 made self-consistent with it.", "In our tests on 16 gaps under 4 eV, HSE06 with the coupling was 0.2 eV narrower than measured on average, and it can be 1 eV narrower in an ionic crystal.", "Coordinates of k are in the reciprocal axes of the conventional cell.", "The remaining notes are on the crystal's structure and ground state.", "Nearly all the compounds of Fr and Po from which the hull is built are copies of like elements' compounds, so a missing competing phase is likelier than usual."], "values": {"band_gap_eV": 2.22, "gap_type": "indirect", "valence_top_at": "Γ", "conduction_bottom_at": "zone-boundary point k = (0, 0.5, 1)", "least_direct_gap_eV": 2.32, "least_direct_gap_at": "Γ", "band_gap_with_spin_orbit_eV": 1.4, "least_direct_gap_with_spin_orbit_eV": 1.49}, "structure": {"cell": {"a": 4.959, "c": 27.724}, "sites": [["Fr", "3a", 0, 0, 0], ["Ac", "3b", 0, 0, 0.5], ["Po", "6c", 0, 0, 0.2345]], "relaxed_in": "r²SCAN+rVV10", "starting_structure": "a guess, made by putting other elements into another crystal's structure, with its cell estimated from like compounds, by learned potentials and a fit to DFT's volumes"}, "ground_state": {"method": "r²SCAN+rVV10", "program": "dft", "energy_above_hull_meV_per_atom": 0, "band_gap_eV": 1.91, "band_gap_with_spin_orbit_eV": 1.18, "magnetic_order": "none"}, "run_times": {"this_property": ["HSE06 single point with band energies, 2 runs (4 atoms): 15 s (25 k-points, bands at 1 k-point) and 31 s (49 k-points, bands at 5 k-points) on 16 vCPUs.", "HSE06+SOC single point with band energies (4 atoms, 25 k-points, bands at 1 k-point): 4.5 min on 32 vCPUs (AMD EPYC).", "Together these used 2.6 vCPU-hours."]}}